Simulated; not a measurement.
{"series": "Adsorption of compounds of W on amorphous SiO₂ with 4.1 Si–CH₃ per nm²", "what_changes": "the ligands", "about": "These values are gathered from the members' own records, and the series may have further members that aren't given here. A pair of members is compared in the methods that have both. The methods disagree on it if two put it in opposite orders, each by more than any stated margin, and it's otherwise too close to tell if one is within that margin. Signs are counted likewise. A percentage is null where the mean size is within the margin. Agreement between methods doesn't show that they're right.", "quantities": [{"quantity": "adsorption energy, in eV", "methods_and_checks": ["Plane-wave PAW DFT, with one adsorbate in a periodic slab's cell. A learned potential proposed the poses, r²SCAN+rVV10 relaxed the best, and the other functionals took its lowest structure, which they relaxed again on metals and left as it was elsewhere, so another form may be lower in them. Each value is for the lowest structure found in which the adsorbate stays whole, counted from the clean slab and the free adsorbate, and is negative for binding. A member that reacted in every start, or in effect in its lowest structure, is missing. Reactions weren't searched for and no barrier was calculated, so a member with no remark on a lower product may be only metastable too. Members can also differ in their cell, as each one's coverage shows, and unlike surfaces in their slab's thickness and in how fully they're ended."], "members": [{"member": "WCl5", "note": "0.7 per nm²; W bonded to the surface's O at 2.45 Å; its class is unchecked against measurements", "r²SCAN+rVV10": -0.58, "rev-vdW-DF2": -0.45, "RPBE-D3": -0.48, "HSE06-D3": -0.72, "ωB97M-V": -0.68}, {"member": "WF6", "note": "0.7 per nm²; no bond to the surface, reaching below the outermost atoms; its class is unchecked against measurements", "r²SCAN+rVV10": -0.48, "rev-vdW-DF2": -0.33, "RPBE-D3": -0.44, "HSE06-D3": -0.54, "ωB97M-V": -0.46}, {"member": "W(CO)6", "note": "0.7 per nm²; no bond to the surface, reaching below the outermost atoms; its class is unchecked against measurements", "r²SCAN+rVV10": -0.56, "rev-vdW-DF2": -0.46, "RPBE-D3": -0.58, "HSE06-D3": -0.68, "ωB97M-V": -0.6}, {"member": "W(NtBu)2(NMe2)2", "note": "0.3 per nm²; no bond to the surface, reaching below the outermost atoms; its class is unchecked against measurements", "r²SCAN+rVV10": -0.86, "rev-vdW-DF2": -0.79, "RPBE-D3": -0.94, "HSE06-D3": -1.06, "ωB97M-V": -0.98}], "agreement": {"margin": 0.05, "all methods": {"on_each_member's_sign": {"agree": 4, "disagree": 0}, "on_each_pair's_order": {"agree": 4, "disagree": 1, "too_close_to_tell": 1}}, "rev-vdW-DF2 against r²SCAN+rVV10": {"on_each_member's_sign": {"agree": 4, "disagree": 0}, "on_each_pair's_order": {"agree": 5, "disagree": 0, "too_close_to_tell": 1}, "mean_difference": 0.112, "mean_absolute_difference_as_percent_of_the_mean_size": 18.1, "mean_absolute_difference_in_changes_between_members_as_percent_of_their_mean_size": 23.3}, "RPBE-D3 against r²SCAN+rVV10": {"on_each_member's_sign": {"agree": 4, "disagree": 0}, "on_each_pair's_order": {"agree": 4, "disagree": 0, "too_close_to_tell": 2}, "mean_difference": 0.01, "mean_absolute_difference_as_percent_of_the_mean_size": 9.7, "mean_absolute_difference_in_changes_between_members_as_percent_of_their_mean_size": 51.7}, "HSE06-D3 against r²SCAN+rVV10": {"on_each_member's_sign": {"agree": 4, "disagree": 0}, "on_each_pair's_order": {"agree": 5, "disagree": 0, "too_close_to_tell": 1}, "mean_difference": -0.13, "mean_absolute_difference_as_percent_of_the_mean_size": 21.0, "mean_absolute_difference_in_changes_between_members_as_percent_of_their_mean_size": 37.9}, "ωB97M-V against r²SCAN+rVV10": {"on_each_member's_sign": {"agree": 4, "disagree": 0}, "on_each_pair's_order": {"agree": 5, "disagree": 0, "too_close_to_tell": 1}, "mean_difference": -0.06, "mean_absolute_difference_as_percent_of_the_mean_size": 11.3, "mean_absolute_difference_in_changes_between_members_as_percent_of_their_mean_size": 41.4}}}]}